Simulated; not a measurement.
{"material": "I4/mcm Ba₃TiS₅(001) on Pnnm CaCl₂(010)", "family": "junctions of semiconductors and insulators", "design": {"substrate": "CaCl2", "film": "Ba3TiS5", "fit": 1}, "method": "One abrupt interface between two stoichiometric slabs in vacuum, at 0 K, with the film strained to the substrate. Indices are on the axes of each space group's standard setting. Each crystal was relaxed beforehand in r²SCAN+rVV10 in VASP. The learned potential PET-MAD ranked its faces and endings, and with D3 chose the arrangement, and but for magnetic metals and some other magnets set the film's thinning and inner displacements and each slab's far face, which DFT holds as they are. r²SCAN+rVV10 in our DFT code (PAW, 480 eV, dipole correction) relaxed up to 6 Å on each side of the interface, and the same atoms of each slab alone, for up to three pairs of endings. The values are those of the pair with the highest work of separation less the cost of its two cuts, which is the potential's less what the bare slabs gain in DFT. Band edges are those of the unstrained bulk crystals in HSE06, plus any spin–orbit shift from r²SCAN in VASP, lined up by the atoms' potentials in each slab's middle, and followed to the interface along any field there.", "check_against_measurements": {"summary": "The valence offsets were compared with published measurements on 103 pairs, whatever face was measured, and the conduction offsets on 40, many of them derived from measured gaps. They were 0.91 and 0.93 eV off (root mean square). Half of the valence offsets were within 0.38 eV, but 19 missed by over 1 eV, and the worst by 3.9 eV. Sorted afterwards, those with a face that is said to be made neutral by a partly filled plane, or with a warning of a field, did no better than predicting no change, and those with a gap of over 6 eV were about 1.2 eV off. The work and the dipole are unchecked. About a fifth of the library was added after this comparison: most of its magnets, ordered alloys and semimetals, every crystal of over 24 atoms, and those with Pr, Nd or a noble gas.", "properties": {"valence offset": {"bar": "missed, with a mean error in a change of 0.92 eV, against a bar of 0.35 and 1.76 for predicting no change", "least_change_taken_as_resolved": "0.95 eV"}, "conduction offset": {"bar": "missed, with a mean error in a change of 0.70 eV, against a bar of 0.35 and 1.42 for predicting no change", "least_change_taken_as_resolved": "0.95 eV"}}}, "known_limit": "Our DFT code often warns that a k-mesh, which is shifted off Γ, lacks the crystal's symmetry. For 107 bulk crystals with that warning, the HSE06 gaps were within 0.1 eV of VASP's. Its effect on the slabs is untested.", "warnings": ["Nothing tests how far the two crystals would react in time, or whether this interface could be grown. Other faces, endings or oxygen contents can give very different values."], "caution": "Some of these results are doubtful; see the notes after them.", "substrate": {"formula": "CaCl2", "space_group": "Pnnm", "lattice_lengths_A": [6.204, 6.471, 4.142], "face": "(010)", "cells_in_the_ending": 1, "outer_planes_before_relaxing": "Cl, Ca at 1.1 Å, Cl at 2.2 Å", "on_the_relaxed_bare_face": "each element's outermost atom lies at a depth of 0.0 Å for Cl and 1.3 Å for Ca", "hse06_gap_eV": 7.04, "r2scan_rvv10_gap_without_spin_orbit_coupling_eV": 6.0, "spin_orbit_coupling_included": false, "bare_ionisation_energy_eV": 8.97, "bare_electron_affinity_eV": 1.93}, "film": {"formula": "Ba3TiS5", "space_group": "I4/mcm", "lattice_lengths_A": [8.427, 8.427, 13.868], "face": "(001)", "cells_in_the_ending": 1, "outer_planes_before_relaxing": "Ba₂S, S₄ at 2.1 Å (the cut goes through a plane of Ba₄S₂, and leaves it partly filled, with Ba₂S)", "on_the_relaxed_bare_face": "each element's outermost atom lies at a depth of 0.0 Å for Ba, 0.1 Å for S and 3.1 Å for Ti", "note": "The lattice lengths are the unstrained crystal's, and the bare levels the strained film's.", "hse06_gap_eV": 2.2, "r2scan_rvv10_gap_without_spin_orbit_coupling_eV": 1.65, "spin_orbit_coupling_included": true, "bare_ionisation_energy_eV": 3.66, "bare_electron_affinity_eV": 1.45}, "fit": "2 cells of Ba₃TiS₅(001) on 6 of CaCl₂(010), with [1-10] along [100], in 154.2 Å² and 216 atoms; the film is strained by +4.3% and +4.1% in the plane and −3.7% along its normal", "values": {"valence_offset_eV": 3.01, "conduction_offset_eV": -1.83, "work_of_separation_J_per_m2": 0.67, "shortest_distance_across_A": 2.64, "interface_dipole_eV": -2.31, "alignment": "straddling (type I), with the lower conduction edge in Ba₃TiS₅ and the higher valence edge in Ba₃TiS₅"}, "standard_errors": {}, "definitions": {"valence_offset_eV": "The film's valence edge less the substrate's.", "conduction_offset_eV": "The film's conduction edge less the substrate's.", "work_of_separation_J_per_m2": "The energy to part the interface into two relaxed slabs, with the film still strained.", "shortest_distance_across_A": "The shortest distance between an atom of the substrate and one of the film.", "interface_dipole_eV": "How far joining raises the film's levels against the substrate's, from where a common vacuum level puts them."}, "search": ["the learned potential PET-MAD, with D3's dispersion, relaxed 32 placings, and has a work of separation of 0.70 J/m² for this one", "CaCl₂ ends, before relaxing and in one cell of its face, in Cl, Ca at 1.1 Å, Cl at 2.2 Å", "Ba₃TiS₅ ends, before relaxing and in one cell of its face, in Ba₂S, S₄ at 2.1 Å (the cut goes through a plane of Ba₄S₂, and leaves it partly filled, with Ba₂S)"], "other_endings": [], "bonding": "shortest distance across 2.64 Å (S–Ca, the film's atom first); contacts within 1.17 times their covalent radii and 0.7 Å of both atoms' shortest: S–Ca 2.6 per nm² at 2.64–2.78 Å, Ba–Cl 4.5 per nm² at 3.07–3.51 Å", "structure": {"cell_A": [[0.0, 12.407, 0.0], [-12.427, 0.0, 0.0], [0.0, 0.0, 53.76]], "symbols": "Cl Ca Cl Cl Ca Cl Cl Ca Cl Cl Ca Cl Cl Ca Cl Cl Ca Cl Cl Ca Cl Cl Ca Cl Cl Ca Cl Cl Ca Cl Cl Ca Cl Cl Ca Cl Cl Ca Cl Cl Ca Cl Cl Ca Cl Cl Ca Cl Cl Ca Cl Cl Ca Cl Cl Ca Cl Cl Ca Cl Cl Ca Cl Cl Ca Cl Cl Ca Cl Cl Ca Cl Cl Ca Cl Cl Ca Cl Cl Ca Cl Cl Ca Cl Cl Ca Cl Cl Ca Cl Cl Ca Cl Cl Ca Cl Cl Ca Cl Cl Ca Cl Cl Ca Cl Cl Ca Cl Ba Ba S S S S S Ba Ba Ti Ti S S S S Ba Ba Ba Ba S S S S S S Ba Ba Ti Ti S S S S Ba Ba Ba Ba S S S S S S Ba Ba Ti Ti S S S S Ba Ba S Ba Ba S S S S S Ba Ba Ti Ti S S S S Ba Ba Ba Ba S S S S S S Ba Ba Ti Ti S S S S Ba Ba Ba Ba S S S S S S Ba Ba Ti Ti S S S S Ba Ba S", "substrate_atoms": 108, "positions_from_the_learned_potential_A": [[-8.28, 4.19, 6.6], [-6.21, 3.15, 7.89], [-8.28, 1.54, 8.85], [-6.21, 4.71, 10.09], [-8.28, 0.0, 11.08], [-6.21, 1.42, 12.16], [-8.28, 4.52, 13.23], [-6.21, 3.1, 14.31], [-8.28, 1.68, 15.39], [-6.21, 4.78, 16.47], [-8.28, 0.0, 17.55], [-6.21, 1.42, 18.63], [-8.28, 4.52, 19.7], [-6.21, 3.02, 20.75], [-8.3, 1.71, 21.94], [-6.31, 4.71, 22.75], [-8.36, 0.27, 24.31], [-6.06, 1.32, 25.47], [-8.28, 10.4, 6.6], [-6.21, 9.35, 7.89], [-8.28, 7.75, 8.85], [-6.21, 10.91, 10.09], [-8.28, 6.2, 11.08], [-6.21, 7.63, 12.16], [-8.28, 10.73, 13.23], [-6.21, 9.31, 14.31], [-8.28, 7.88, 15.39], [-6.21, 10.98, 16.47], [-8.28, 6.2, 17.55], [-6.21, 7.63, 18.63], [-8.28, 10.73, 19.7], [-6.26, 9.38, 20.92], [-8.3, 7.91, 22.08], [-6.18, 11.04, 23.25], [-8.47, 5.89, 24.1], [-3.48, 11.17, 26.58], [-4.14, 4.19, 6.6], [-2.07, 3.15, 7.89], [-4.14, 1.54, 8.85], [-2.07, 4.71, 10.09], [-4.14, 0.0, 11.08], [-2.07, 1.42, 12.16], [-4.14, 4.52, 13.23], [-2.07, 3.1, 14.31], [-4.14, 1.68, 15.39], [-2.07, 4.78, 16.47], [-4.14, 0.0, 17.55], [-2.07, 1.42, 18.63], [-4.14, 4.52, 19.7], [-2.08, 3.1, 20.77], [-4.1, 1.64, 21.94], [-2.11, 4.66, 23.06], [-3.95, 0.13, 24.28], [-1.58, 1.45, 25.12], [-4.14, 10.4, 6.6], [-2.07, 9.35, 7.89], [-4.14, 7.75, 8.85], [-2.07, 10.91, 10.09], [-4.14, 6.2, 11.08], [-2.07, 7.63, 12.16], [-4.14, 10.73, 13.23], [-2.07, 9.31, 14.31], [-4.14, 7.88, 15.39], [-2.07, 10.98, 16.47], [-4.14, 6.2, 17.55], [-2.07, 7.63, 18.63], [-4.14, 10.73, 19.7], [-2.08, 9.36, 20.76], [-4.15, 7.93, 21.86], [-2.03, 10.83, 23.13], [-4.29, 6.14, 23.84], [-2.3, 7.42, 25.33], [-12.42, 4.19, 6.6], [-10.35, 3.15, 7.89], [-12.42, 1.54, 8.85], [-10.35, 4.71, 10.09], [-12.43, 0.0, 11.08], [-10.36, 1.42, 12.16], [0.0, 4.52, 13.23], [-10.36, 3.1, 14.31], [0.0, 1.68, 15.39], [-10.36, 4.78, 16.47], [0.0, 0.0, 17.55], [-10.36, 1.42, 18.63], [0.0, 4.52, 19.7], [-10.33, 3.12, 20.72], [-12.4, 1.67, 21.72], [-10.65, 4.95, 22.69], [-12.26, 12.34, 23.71], [-8.96, 3.28, 25.26], [-12.42, 10.4, 6.6], [-10.35, 9.35, 7.89], [-12.42, 7.75, 8.85], [-10.35, 10.91, 10.09], [-12.43, 6.2, 11.08], [-10.36, 7.63, 12.16], [0.0, 10.73, 13.23], [-10.36, 9.31, 14.31], [0.0, 7.88, 15.39], [-10.36, 10.98, 16.47], [0.0, 6.2, 17.55], [-10.36, 7.63, 18.63], [0.0, 10.73, 19.7], [-10.31, 9.28, 20.77], [-0.02, 8.04, 21.97], [-10.09, 11.18, 22.62], [-0.17, 6.32, 23.99], [-10.63, 6.67, 25.7], [-2.59, 7.78, 47.16], [-6.74, 6.39, 46.88], [-4.11, 5.35, 47.11], [-5.1, 8.7, 45.5], [-7.65, 3.92, 45.44], [-2.52, 1.95, 45.13], [-0.66, 6.53, 45.18], [-3.56, 5.16, 43.89], [-10.15, 5.32, 43.78], [-6.98, 2.24, 44.02], [-6.82, 8.44, 44.03], [-2.47, 8.3, 42.58], [-6.58, 6.58, 42.77], [-5.16, 2.39, 42.7], [-0.68, 3.96, 42.57], [-2.7, 2.22, 40.64], [-4.83, 8.41, 40.64], [-0.67, 6.39, 40.64], [-6.86, 4.25, 40.64], [-9.98, 5.32, 40.64], [-3.76, 5.31, 40.64], [-5.07, 2.21, 38.63], [-0.66, 4.02, 38.63], [-2.46, 8.42, 38.63], [-6.86, 6.62, 38.63], [-9.98, 5.32, 37.31], [-3.77, 5.32, 37.3], [-6.87, 8.42, 37.31], [-6.87, 2.22, 37.31], [-2.46, 2.21, 35.98], [-0.66, 6.62, 35.98], [-5.07, 8.42, 35.98], [-6.87, 4.02, 35.98], [-2.7, 8.42, 33.97], [-4.83, 2.21, 33.97], [-6.88, 6.39, 33.97], [-0.65, 4.25, 33.97], [-3.77, 5.32, 33.96], [-9.98, 5.31, 33.97], [-5.07, 8.43, 32.08], [-6.92, 3.99, 32.08], [-2.39, 2.15, 31.92], [-0.68, 6.68, 31.91], [-3.76, 5.25, 30.89], [-10.06, 5.3, 30.86], [-6.95, 2.31, 30.58], [-6.76, 8.34, 30.58], [-2.51, 8.78, 29.27], [-6.39, 6.48, 29.34], [-5.02, 2.43, 29.45], [-0.44, 4.04, 29.36], [-4.98, 8.58, 27.29], [-6.65, 3.9, 27.23], [-6.27, 6.49, 25.58], [-8.8, 1.57, 47.16], [-0.52, 0.19, 46.88], [-10.32, 11.55, 47.11], [-11.32, 2.5, 45.5], [-1.43, 10.12, 45.44], [-8.74, 8.15, 45.13], [-6.87, 0.33, 45.18], [-9.77, 11.36, 43.89], [-3.93, 11.53, 43.78], [-0.77, 8.44, 44.02], [-0.61, 2.23, 44.03], [-8.68, 2.1, 42.58], [-0.36, 0.37, 42.77], [-11.37, 8.59, 42.7], [-6.89, 10.16, 42.57], [-8.91, 8.42, 40.64], [-11.05, 2.21, 40.64], [-6.88, 0.18, 40.64], [-0.65, 10.45, 40.64], [-3.77, 11.52, 40.64], [-9.98, 11.52, 40.64], [-11.28, 8.42, 38.63], [-6.88, 10.22, 38.63], [-8.68, 2.22, 38.63], [-0.65, 0.41, 38.63], [-3.76, 11.52, 37.31], [-9.98, 11.52, 37.3], [-0.66, 2.22, 37.31], [-0.66, 8.42, 37.31], [-8.68, 8.42, 35.98], [-6.87, 0.41, 35.98], [-11.28, 2.22, 35.98], [-0.66, 10.22, 35.98], [-8.91, 2.22, 33.97], [-11.05, 8.41, 33.97], [-0.67, 0.18, 33.97], [-6.86, 10.45, 33.97], [-9.98, 11.52, 33.96], [-3.76, 11.52, 33.97], [-11.28, 2.19, 32.03], [-0.67, 10.22, 32.06], [-8.62, 8.31, 31.9], [-6.99, 0.46, 31.9], [-10.01, 11.44, 30.84], [-3.87, 11.52, 30.81], [-0.68, 8.52, 30.57], [-0.57, 2.17, 30.56], [-8.76, 2.65, 29.22], [-0.31, 0.33, 29.24], [-11.26, 8.73, 29.33], [-6.64, 10.2, 29.36], [-11.32, 2.35, 27.16], [-0.5, 10.34, 27.24], [-10.62, 12.14, 25.85]], "relaxed_positions_A": [[-8.28, 4.19, 6.6], [-6.21, 3.15, 7.89], [-8.28, 1.54, 8.85], [-6.21, 4.71, 10.09], [-8.28, 0.0, 11.08], [-6.21, 1.42, 12.16], [-8.28, 4.52, 13.23], [-6.21, 3.1, 14.31], [-8.28, 1.68, 15.39], [-6.21, 4.78, 16.47], [-8.28, 0.0, 17.55], [-6.21, 1.42, 18.63], [-8.28, 4.52, 19.7], [-6.21, 3.02, 20.77], [-8.31, 1.73, 21.98], [-6.33, 4.73, 22.75], [-8.36, 0.24, 24.31], [-6.07, 1.36, 25.42], [-8.28, 10.4, 6.6], [-6.21, 9.35, 7.89], [-8.28, 7.75, 8.85], [-6.21, 10.91, 10.09], [-8.28, 6.2, 11.08], [-6.21, 7.63, 12.16], [-8.28, 10.73, 13.23], [-6.21, 9.31, 14.31], [-8.28, 7.88, 15.39], [-6.21, 10.98, 16.47], [-8.28, 6.2, 17.55], [-6.21, 7.63, 18.63], [-8.28, 10.73, 19.7], [-6.26, 9.39, 20.92], [-8.29, 7.9, 22.05], [-6.17, 11.02, 23.25], [-8.48, 5.95, 24.11], [-3.45, 11.13, 26.55], [-4.14, 4.19, 6.6], [-2.07, 3.15, 7.89], [-4.14, 1.54, 8.85], [-2.07, 4.71, 10.09], [-4.14, 0.0, 11.08], [-2.07, 1.42, 12.16], [-4.14, 4.52, 13.23], [-2.07, 3.1, 14.31], [-4.14, 1.68, 15.39], [-2.07, 4.78, 16.47], [-4.14, 0.0, 17.55], [-2.07, 1.42, 18.63], [-4.14, 4.52, 19.7], [-2.08, 3.11, 20.78], [-4.1, 1.65, 21.95], [-2.14, 4.65, 23.08], [-3.94, 0.12, 24.29], [-1.57, 1.44, 25.14], [-4.14, 10.4, 6.6], [-2.07, 9.35, 7.89], [-4.14, 7.75, 8.85], [-2.07, 10.91, 10.09], [-4.14, 6.2, 11.08], [-2.07, 7.63, 12.16], [-4.14, 10.73, 13.23], [-2.07, 9.31, 14.31], [-4.14, 7.88, 15.39], [-2.07, 10.98, 16.47], [-4.14, 6.2, 17.55], [-2.07, 7.63, 18.63], [-4.14, 10.73, 19.7], [-2.08, 9.36, 20.76], [-4.15, 7.94, 21.85], [-2.02, 10.85, 23.11], [-4.31, 6.16, 23.83], [-2.31, 7.45, 25.31], [-12.42, 4.19, 6.6], [-10.35, 3.15, 7.89], [-12.42, 1.54, 8.85], [-10.35, 4.71, 10.09], [-12.43, 0.0, 11.08], [-10.36, 1.42, 12.16], [0.0, 4.52, 13.23], [-10.36, 3.1, 14.31], [0.0, 1.68, 15.39], [-10.36, 4.78, 16.47], [0.0, 0.0, 17.55], [-10.36, 1.42, 18.63], [0.0, 4.52, 19.7], [-10.33, 3.12, 20.74], [-12.4, 1.69, 21.74], [-10.65, 4.94, 22.71], [-12.26, 12.33, 23.73], [-9.01, 3.41, 25.34], [-12.42, 10.4, 6.6], [-10.35, 9.35, 7.89], [-12.42, 7.75, 8.85], [-10.35, 10.91, 10.09], [-12.43, 6.2, 11.08], [-10.36, 7.63, 12.16], [0.0, 10.73, 13.23], [-10.36, 9.31, 14.31], [0.0, 7.88, 15.39], [-10.36, 10.98, 16.47], [0.0, 6.2, 17.55], [-10.36, 7.63, 18.63], [0.0, 10.73, 19.7], [-10.31, 9.27, 20.77], [-0.03, 8.02, 21.94], [-10.09, 11.18, 22.62], [-0.18, 6.33, 23.98], [-10.63, 6.99, 25.56], [-2.59, 7.75, 47.18], [-6.74, 6.37, 46.9], [-4.11, 5.32, 47.13], [-5.11, 8.68, 45.52], [-7.65, 3.89, 45.46], [-2.53, 1.93, 45.16], [-0.66, 6.51, 45.2], [-3.56, 5.14, 43.91], [-10.15, 5.3, 43.8], [-6.99, 2.22, 44.05], [-6.83, 8.41, 44.05], [-2.47, 8.28, 42.6], [-6.58, 6.55, 42.8], [-5.16, 2.37, 42.72], [-0.68, 3.94, 42.6], [-2.7, 2.2, 40.67], [-4.84, 8.39, 40.67], [-0.67, 6.36, 40.67], [-6.87, 4.23, 40.67], [-9.98, 5.29, 40.66], [-3.77, 5.29, 40.67], [-5.07, 2.19, 38.66], [-0.67, 4.0, 38.66], [-2.47, 8.4, 38.65], [-6.87, 6.59, 38.65], [-9.98, 5.3, 37.33], [-3.77, 5.29, 37.33], [-6.88, 8.4, 37.33], [-6.88, 2.19, 37.33], [-2.47, 2.19, 36.0], [-0.66, 6.59, 36.0], [-5.07, 8.4, 36.0], [-6.87, 4.0, 36.0], [-2.7, 8.4, 33.99], [-4.84, 2.19, 33.99], [-6.88, 6.36, 33.99], [-0.65, 4.23, 33.99], [-3.77, 5.29, 33.99], [-9.98, 5.29, 33.99], [-5.07, 8.42, 32.08], [-6.94, 3.98, 32.07], [-2.4, 2.14, 31.92], [-0.68, 6.65, 31.91], [-3.76, 5.21, 30.91], [-10.07, 5.24, 30.89], [-6.95, 2.3, 30.58], [-6.76, 8.33, 30.59], [-2.5, 8.77, 29.26], [-6.36, 6.48, 29.33], [-5.03, 2.44, 29.45], [-0.42, 4.02, 29.34], [-4.97, 8.57, 27.32], [-6.64, 3.93, 27.24], [-6.26, 6.51, 25.58], [-8.81, 1.55, 47.18], [-0.53, 0.17, 46.9], [-10.32, 11.53, 47.13], [-11.32, 2.47, 45.52], [-1.44, 10.1, 45.46], [-8.74, 8.13, 45.16], [-6.88, 0.31, 45.2], [-9.77, 11.34, 43.91], [-3.94, 11.5, 43.8], [-0.77, 8.42, 44.05], [-0.61, 2.21, 44.05], [-8.69, 2.08, 42.6], [-0.37, 0.35, 42.8], [-11.37, 8.57, 42.72], [-6.89, 10.14, 42.6], [-8.91, 8.4, 40.67], [-11.05, 2.19, 40.67], [-6.88, 0.16, 40.67], [-0.65, 10.43, 40.67], [-3.77, 11.5, 40.66], [-9.98, 11.5, 40.67], [-11.29, 8.4, 38.66], [-6.88, 10.2, 38.66], [-8.68, 2.2, 38.65], [-0.65, 0.39, 38.65], [-3.77, 11.5, 37.33], [-9.98, 11.5, 37.33], [-0.66, 2.19, 37.33], [-0.66, 8.4, 37.33], [-8.68, 8.4, 36.0], [-6.88, 0.39, 36.0], [-11.29, 2.2, 36.0], [-0.66, 10.2, 36.0], [-8.91, 2.2, 33.99], [-11.05, 8.39, 33.99], [-0.67, 0.16, 33.99], [-6.87, 10.43, 33.99], [-9.98, 11.5, 33.99], [-3.77, 11.5, 33.99], [-11.28, 2.19, 32.03], [-0.68, 10.2, 32.06], [-8.62, 8.29, 31.9], [-6.98, 0.44, 31.9], [-10.01, 11.4, 30.87], [-3.88, 11.47, 30.83], [-0.67, 8.5, 30.58], [-0.57, 2.15, 30.56], [-8.75, 2.64, 29.21], [-0.28, 0.31, 29.25], [-11.25, 8.73, 29.35], [-6.62, 10.19, 29.37], [-11.31, 2.31, 27.2], [-0.45, 10.29, 27.23], [-10.61, 12.12, 25.85]], "largest_force_eV_per_A": 0.046}, "notes_on_the_results": {"warnings": ["Ba₃TiS₅'s bare levels, and so the dipole, are those of its partly filled plane, and may be far from a real surface's. So may the line-up, where the crystals hardly bond.", "The joined cell has rearranged, moving an atom of Cl in CaCl₂ by 4.7 Å and an atom of S in Ba₃TiS₅ by 3.3 Å, and another search could end elsewhere.", "The crystals have begun to react or mix, and the values include that. These atoms have lost at least half of their shortest bonds to their own crystal, and are bonded to the other: 1 Cl of CaCl₂ (from Ca to Ba)."]}, "run_times": ["structure search with the learned potential PET-MAD and D3 (216 atoms): 587 s on 16 vCPUs (AMD EPYC).", "r²SCAN+rVV10 potentials and edges of a bulk crystal in our DFT code, 2 runs (6 to 18 atoms): 4 to 9 s each on 16 vCPUs (AMD EPYC).", "HSE06 band edges of a bulk crystal in our DFT code, 2 runs (6 to 18 atoms): 8 to 25 s each on 16 vCPUs (AMD EPYC, Intel Xeon).", "r²SCAN+rVV10 relaxation of a slab in our DFT code, 3 runs (108 to 216 atoms): 191 to 1,019 s each on 16 vCPUs (Intel Xeon).", "r²SCAN+rVV10 single point of a slab in our DFT code, 3 runs (108 to 216 atoms): 65 to 310 s each on 16 vCPUs (Intel Xeon)."]}